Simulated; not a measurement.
{"reaction": "SiCl3(CH2CH2CH3) + SiF(OH)(OSiH3)2 → SiCl2(CH2CH2CH3)(OSiF(OSiH3)2) + HCl", "site": "SiF(OH)(OSiH3)2 stands for a silanol beside a fluoride. The surface is silica.", "what": "Exchange. It breaks Si–Cl and H–O, and makes Si–O and H–Cl.", "about": "In area-selective deposition, unwanted growth often starts at a few sites or flaws of the surface that should stay bare. This is one first reaction at such a site, of a precursor, a fragment of one, an inhibitor, a co-reactant or a by-product. The second reactant is a small molecule that stands for one site of a surface, and its other groups only cap the bonds that would go on into the solid. It's free in the gas, so it lacks the solid's stiffness, crowding and neighbouring sites, and a cap that bends round and binds can set a value or a trend. Each molecule is taken as a monomer, though some dimerise, as many of Al's do. The entropies and rates are those of two free molecules, so they don't give a chance of sticking to a surface. The reaction was listed by rule, so the same pair may react faster in another way, and its molecules may never have been made. A complex may be held by a cap, and needn't be the lowest. Formulas show which atoms were joined at the start, and no multiple bonds.", "method": {"program": "PySCF 2.15.1, in Gaussian basis sets with density fitting. Elements beyond Kr have scalar-relativistic core potentials, and lighter ones no relativity.", "search": "The learned potential OrbMol-v2 searched each molecule's shapes, conformers and spins. It sought the path from random guesses with the bonds half made, and by drawing the free molecules together, and followed each saddle down on both sides. Isomers of one complex are taken to interconvert freely.", "structures": "The lowest few forms of each molecule and the lowest path's saddles were relaxed in ωB97X-D3(BJ), in def2-TZVP with def2-SVP on C and H. So were that path's intermediates, and the reactants' complex and the deepest one where the potential binds them by over 34 kJ/mol, in one whole spin. That functional also gave the harmonic vibrations (by finite differences), the dipoles, the Mayer bond orders and the Hirshfeld charges, whose free atoms are spherical, spin-restricted Hartree–Fock ones.", "energies": "Single points on those structures in def2-TZVPD, with no counterpoise correction. ωB97M-V is the main method, and each molecule has the spin that is lowest in it. Open shells are unrestricted, and so is a singlet saddle, pair's complex or molecule with a partly filled d shell, where ωB97X-D3(BJ) finds that lower. Those states were tested for stability only in that functional, from which the others start. The d⁰ molecules of Cr, Ru and Os were tested too, unless a doubt says otherwise, but are taken as open shells only where all four functionals prefer that by 8 kJ/mol or more, since exact exchange favours it. Other singlet molecules are restricted and untested. r²SCAN has no exact exchange, and usually puts barriers too low. Spin–orbit coupling is left out, but for the levels of free O, OH and halogen atoms, which are from separate first-order PBE0 runs in our DFT code.", "thermal_terms": "Ideal gases at 1 bar, of rigid rotors with unscaled harmonic vibrations, each in one conformer. The entropy of modes under about 100 cm⁻¹ is damped by Grimme's formula. All the methods share these terms.", "rates": "Transition-state theory from the free reactants over each saddle, with Eckart's tunnelling. That is in series with their meeting, as hard spheres 5 Å across, and with the products' parting, by detailed balance with such a meeting (or for a single product, with its falling apart at kT/h). They're forward rates, in the limit of high pressure, with any complex in a steady state. An error of 10 kJ/mol changes one eightfold at 300 °C. The shared entropies' error can be tenfold too, and isn't in the spread."}, "known_errors": ["Against measurements on small molecules, ωB97M-V missed three of our five marks. Its reaction enthalpies are off by 7 kJ/mol on average (8%) in 27 cases with no transition metal, which passed, and by 20 (24%) in 14 with one, which missed. Its 16 rates of abstraction are off threefold on average, which passed. Its 12 other rates are off twentyfold, and their changes between like cases by 106%, which missed. The worst are its only two of transition metals: Ti(NMe2)4 with NH3 is ten million times too slow, for no known reason, and Fe(CO)4 with H2, which changes spin, 20,000 times too fast. Its 20 activation energies are off by 7 kJ/mol (42%), which missed. In that order CCSD(T), which lacks that Ti case, is off by 6%, 16%, elevenfold, eightfold and 21%. Four more cases have no calculated rate. Nearly all the rates are of silanes and germanes, and none is of Mo, W, Ru, Rh or Ir, nor of an exchange between centres, a silylation, an addition to an oxo or a transfer of O.", "In 47 random cases with a rate, most of them small, a separate search from other random starts gave one over ten times higher in 1 (2%), by 300,000 times, and over ten times lower in 2.", "DFT refines only the potential's lowest saddle for a stage, unless that fails. ", "No site's model was checked against a measurement on a surface. So a small difference between two sites may be chance."], "molecules": {"SiCl3(CH2CH2CH3)": {"spin": "singlet", "reacting_bonds": ["Si–Cl 2.04 Å, order 1.20"], "charges_e": ["Si +0.36"], "dipole_D": 2.25, "symmetry_number": 1}, "SiF(OH)(OSiH3)2": {"spin": "singlet", "reacting_bonds": ["H–O 0.96 Å, order 0.93"], "dipole_D": 1.27, "symmetry_number": 1}, "SiCl2(CH2CH2CH3)(OSiF(OSiH3)2)": {"spin": "singlet", "reacting_bonds": ["Si–O 1.62 Å, order 1.20"], "charges_e": ["Si +0.44"], "dipole_D": 2.1, "symmetry_number": 1}, "HCl": {"spin": "singlet", "reacting_bonds": ["H–Cl 1.28 Å, order 0.99"], "dipole_D": 1.26, "symmetry_number": 1}}, "reaction_enthalpy_at_298_K_kJ_mol": {"ωB97M-V": -42.6, "PW6B95-D3(BJ)": -46.4, "PBE0-D3(BJ)": -37.3, "r²SCAN-D4": -38.7, "range": "9.1 kJ/mol, 22% of their mean size", "signs": "agree"}, "of_which_zero_point_kJ_mol": -6.4, "reaction_entropy_at_298_K_J_mol_K": -69.2, "ωB97M-V_reaction_free_energy_at_1_bar_kJ_mol": {"100 °C": -16.6, "200 °C": -9.5, "300 °C": -2.4, "400 °C": 4.7}, "paths": [{"whole_spin": "singlet", "tries": 224, "path": "The lowest found. A lower one may exist.", "stages": [{"saddle_between": "the reactants' complex and the products' complex, by descents on the potential, whose saddle is like this one", "imaginary_mode_cm-1": "246i", "enthalpy_over_the_free_reactants_at_298_K_kJ_mol": {"ωB97M-V": 54.3, "PW6B95-D3(BJ)": 49.4, "PBE0-D3(BJ)": 51.6, "r²SCAN-D4": 53.2, "range": "4.9 kJ/mol, 9% of their mean size", "signs": "agree"}, "of_which_zero_point_kJ_mol": 1.6, "entropy_at_298_K_J_mol_K": -236.9, "parting": ["Si–Cl 2.53 Å, order 0.56", "H–O 1.07 Å, order 0.60"], "forming": ["Si–O 1.76 Å, order 0.86", "H–Cl 1.73 Å, order 0.36"], "charge_on_the_first_reactants_atoms_e": -0.08, "structure_Å": "C 0.00 0.00 0.00; H 0.79 0.29 0.71; H 0.18 -1.05 -0.30; H 0.11 0.63 -0.90; C -1.39 0.17 0.62; H -1.46 -0.45 1.53; H -1.53 1.21 0.94; C -2.51 -0.22 -0.35; H -2.40 -1.27 -0.67; H -2.50 0.43 -1.24; Si -4.17 -0.09 0.46; Cl -4.13 2.39 -0.01; Cl -4.23 -1.98 1.47; Cl -5.89 -0.26 -0.60; O -4.34 0.75 1.99; H -4.31 1.75 1.59; Si -4.40 0.34 3.63; F -4.44 1.78 4.29; O -3.05 -0.38 4.06; Si -2.42 -1.88 4.39; H -3.52 -2.86 4.52; H -1.49 -2.26 3.30; H -1.68 -1.77 5.67; O -5.74 -0.44 3.97; Si -6.90 -1.55 3.55; H -6.35 -2.92 3.70; H -7.34 -1.30 2.16; H -8.02 -1.35 4.49"}], "lowest_complexes_found": [{"what": "the reactants' complex", "enthalpy_over_the_free_reactants_at_298_K_kJ_mol": {"ωB97M-V": -26.3, "PW6B95-D3(BJ)": -31.0, "PBE0-D3(BJ)": -26.4, "r²SCAN-D4": -23.1, "range": "7.9 kJ/mol, 30% of their mean size", "signs": "agree"}, "entropy_at_298_K_J_mol_K": -197.9, "parting": ["Si–Cl 2.05 Å, order 1.16", "H–O 0.96 Å, order 0.92"], "forming": ["Si–O 3.56 Å, order 0.02", "H–Cl 2.64 Å, order 0.03"], "charge_on_the_first_reactants_atoms_e": 0.11}]}], "rates": {"°C": [100, 200, 300, 400], "log10_rate_constant_cm3_per_molecule_and_s": {"ωB97M-V": [-26.4, -24.5, -23.3, -22.4], "PW6B95-D3(BJ)": [-25.7, -24.0, -22.9, -22.1], "PBE0-D3(BJ)": [-26.0, -24.2, -23.1, -22.2], "r²SCAN-D4": [-26.2, -24.4, -23.2, -22.3], "range": [0.7, 0.5, 0.4, 0.3]}, "ωB97M-V_log10_chance_per_collision": [-16.7, -15.0, -13.8, -12.9], "ωB97M-V_limited_at_300_°C_by": "a saddle", "ωB97M-V_tunnelling_factor_at_the_highest_saddle": [1.0, 1.0, 1.0, 1.0]}, "doubts": ["Some of these results are doubtful; see the notes after them."], "notes_on_the_results": {"doubts": ["On the potential the singlet saddle's descent towards the reactants stops in a strained form, about 41 kJ/mol over them. The way between the two wasn't sought, so the barrier may be higher."]}, "run_times": ["search over shapes, conformers and spins, with the learned potential OrbMol-v2, 3 runs (2 to 14 atoms): 10 to 97 s each on 4 vCPUs (AMD EPYC).", "ωB97X-D3(BJ) relaxations and vibrations, and single points in four functionals, in PySCF, 2 runs (14 atoms): 528 to 922 s each on 8 vCPUs (AMD EPYC).", "search over shapes, conformers and spins, with the learned potential OrbMol-v2 (26 atoms): 143 s on 16 vCPUs (Intel Xeon).", "ωB97X-D3(BJ) relaxations and vibrations, and single points in four functionals, in PySCF (26 atoms): 3,374 s on 32 vCPUs (Intel Xeon).", "ωB97X-D3(BJ) relaxations and vibrations, and single points in four functionals, in PySCF (2 atoms): 8 s on 4 vCPUs (AMD EPYC).", "search for a reaction's path, with the learned potential OrbMol-v2, 2 runs (28 atoms): 691 to 1,497 s each on 16 vCPUs (AMD EPYC, Intel Xeon).", "ωB97X-D3(BJ) saddle search and vibrations, and single points in four functionals, in PySCF (28 atoms): 3,535 s on 32 vCPUs (Intel Xeon).", "ωB97X-D3(BJ) relaxation of a complex, its vibrations, and single points in four functionals, in PySCF (28 atoms): 4,202 s on 32 vCPUs (Intel Xeon)."]}